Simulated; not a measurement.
{"material": "amorphous Si₂₀Ge₈Te₇₂", "family": "chalcogenide glasses", "design": {"Ge": 8, "As": 0, "Sb": 0, "Si": 20, "Ga": 0, "chalcogens": {"Te": 100}}, "nominal_atomic_percent": {"Si": 20, "Ge": 8, "Te": 72.0}, "method": "One small cell of this glass, which a learned potential quenched from the melt. r²SCAN-D3 in the DFT code relaxed the atoms without spin, in a cell whose volume the potential had set, and HSE06 was run on the result. A gap lies between a cell's highest filled and lowest empty levels at Γ. The gap without tail states leaves about four orbitals per hundred atoms out of each band. The formation energy is from the elements' crystals, with no correction. The quench is many orders of magnitude faster than any real melt's, and the glass has no hydrogen or pores, so a deposited film may be denser or lighter. This composition may crystallise or unmix when it is really melted. In tests r²SCAN-D3 lowered the potential's resting cells by 20 to 75 meV/atom, so the potential's structures are approximate.", "check_against_measurements": "None of these values has been checked against measurements.", "atoms_in_the_cell": {"Ge": 7, "Si": 16, "Te": 58}, "shows_crystalline_order": false, "formation_energy_ev_per_atom": 0.033, "r2scan_gap_ev": 0.663, "r2scan_gap_without_tail_states_ev": 1.113, "hse06_gap_ev": 0.935, "hse06_gap_without_tail_states_ev": 1.507, "relaxation": {"converged": true, "steps": 14, "energy_change_ev": -2.122, "largest_force_left_ev_per_angstrom": 0.05}, "structure_from_the_learned_potential": {"cubic_cell_side_angstrom": 14.354, "positions_angstrom": {"Ge": [[0.731, 8.67, 8.523], [14.053, 10.871, 2.919], [10.61, 2.514, 11.842], [8.726, 10.419, 13.643], [10.626, 12.367, 2.147], [0.258, 0.038, 11.89], [10.049, 2.137, 9.464]], "Si": [[13.497, 2.81, 14.219], [13.333, 0.775, 8.612], [7.829, 5.775, 5.403], [4.733, 2.736, 5.908], [13.361, 5.43, 2.487], [3.951, 11.312, 5.825], [7.143, 4.209, 11.194], [1.029, 5.475, 1.335], [11.401, 8.753, 8.862], [7.553, 2.733, 4.308], [3.676, 11.527, 9.034], [1.796, 4.464, 4.867], [11.813, 8.717, 0.685], [2.809, 12.478, 2.241], [9.029, 8.629, 6.008], [3.31, 12.282, 12.856]], "Te": [[9.232, 14.064, 8.887], [1.294, 1.12, 9.449], [8.039, 3.675, 8.898], [9.296, 9.895, 9.685], [2.694, 6.065, 3.099], [2.574, 5.453, 7.104], [12.943, 7.54, 13.125], [2.15, 12.465, 7.218], [11.711, 4.029, 1.227], [11.33, 0.426, 2.919], [3.393, 8.902, 5.384], [12.359, 13.809, 10.517], [11.083, 10.88, 4.213], [13.072, 3.461, 11.843], [4.201, 3.51, 8.234], [10.675, 0.191, 5.665], [2.599, 2.067, 4.72], [1.593, 3.232, 0.385], [6.269, 5.607, 0.544], [1.205, 7.284, 13.925], [2.022, 10.217, 1.548], [12.138, 2.92, 8.098], [13.283, 0.328, 0.097], [4.538, 10.265, 13.79], [6.179, 6.523, 10.759], [14.286, 6.26, 9.248], [0.968, 11.794, 12.155], [12.609, 7.813, 2.917], [10.019, 0.36, 13.237], [8.664, 11.099, 5.769], [5.74, 4.626, 4.378], [4.381, 13.252, 10.775], [13.287, 10.32, 9.41], [8.026, 14.107, 11.397], [5.749, 2.884, 0.34], [13.619, 4.49, 4.831], [4.855, 12.427, 3.734], [0.79, 13.316, 3.444], [5.789, 11.306, 7.584], [8.021, 1.84, 2.05], [4.511, 6.461, 12.98], [11.604, 6.504, 9.952], [3.425, 14.04, 0.334], [9.086, 4.406, 12.798], [12.48, 11.231, 0.522], [8.22, 12.135, 1.189], [5.229, 2.687, 11.849], [9.539, 3.922, 5.336], [0.674, 8.844, 5.87], [6.553, 1.008, 5.846], [13.202, 13.713, 6.52], [3.026, 9.189, 9.796], [9.379, 8.113, 0.316], [8.453, 7.574, 3.789], [11.514, 8.154, 6.415], [7.557, 7.189, 7.495], [10.672, 10.875, 11.937], [6.692, 10.182, 12.012]]}}, "structure_relaxed_by_dft": {"cubic_cell_side_angstrom": 14.354, "positions_angstrom": {"Ge": [[0.778, 8.774, 8.242], [0.012, 10.807, 2.99], [10.725, 2.499, 11.759], [8.788, 10.266, 13.368], [10.566, 12.16, 1.972], [0.436, 0.003, 11.666], [9.939, 2.38, 9.402]], "Si": [[13.49, 2.634, 14.203], [13.053, 0.771, 8.292], [7.5, 6.071, 5.685], [4.573, 2.938, 6.605], [13.413, 5.314, 2.389], [4.209, 11.481, 5.607], [7.187, 4.069, 11.641], [1.117, 5.332, 1.282], [11.321, 8.907, 8.602], [7.443, 2.75, 5.012], [3.669, 11.602, 8.78], [1.801, 4.592, 4.937], [11.871, 8.475, 0.572], [2.899, 12.54, 2.203], [8.605, 8.826, 5.889], [3.199, 12.158, 12.703]], "Te": [[9.315, 14.256, 8.846], [1.078, 0.694, 8.936], [7.956, 4.046, 9.239], [9.483, 10.419, 9.446], [2.73, 6.029, 3.051], [2.613, 5.944, 7.011], [13.184, 7.396, 13.053], [2.253, 12.519, 6.854], [11.753, 3.775, 1.322], [11.433, 0.233, 2.479], [3.899, 8.975, 5.355], [12.419, 13.761, 10.406], [10.875, 10.68, 4.072], [13.205, 3.304, 11.779], [3.736, 4.002, 8.69], [10.108, 0.489, 5.013], [2.654, 2.222, 5.124], [1.532, 2.988, 0.535], [6.789, 4.783, 1.256], [1.414, 7.182, 13.981], [2.263, 10.201, 1.587], [12.066, 3.075, 8.062], [13.363, 0.129, 0.007], [4.562, 10.141, 13.531], [6.634, 6.536, 11.702], [14.136, 6.355, 8.725], [0.831, 11.648, 12.097], [12.503, 7.595, 2.872], [10.619, 0.047, 12.784], [8.664, 11.342, 5.642], [5.567, 4.598, 4.864], [4.253, 13.249, 10.64], [13.283, 10.491, 8.76], [8.152, 14.118, 11.31], [5.748, 2.263, 0.52], [13.679, 4.33, 4.705], [5.034, 12.728, 3.571], [0.862, 13.319, 3.442], [5.902, 11.651, 7.508], [7.893, 1.739, 2.856], [5.285, 6.542, 14.145], [11.641, 6.833, 9.964], [3.369, 13.98, 0.126], [9.157, 3.901, 13.227], [12.474, 10.993, 0.496], [8.257, 12.146, 0.741], [5.087, 2.765, 12.19], [9.311, 4.315, 5.79], [1.185, 8.752, 5.581], [6.36, 1.207, 6.74], [12.297, 13.609, 6.427], [3.033, 9.253, 9.524], [9.416, 8.007, 0.185], [7.865, 7.663, 3.773], [10.981, 7.986, 6.268], [7.084, 7.682, 7.59], [10.882, 10.747, 11.872], [6.732, 10.185, 11.757]]}}, "run_times": ["a learned potential's quench at 0.5 K/ps in LAMMPS, 4 melts to a run, 4 runs (400 atoms): 3,662 to 5,828 s each on 4 vCPUs (AMD EPYC, Intel Xeon).", "a learned potential's quench of 6 small cells in LAMMPS (79 atoms): 220 s on 4 vCPUs (AMD EPYC).", "r²SCAN-D3 relaxation, 6 runs (79 to 81 atoms): 145 to 619 s each on 16 vCPUs (AMD EPYC, Intel Xeon).", "r²SCAN-D3 single point, 6 runs (79 to 81 atoms): 13 to 32 s each on 16 vCPUs (AMD EPYC, Intel Xeon).", "HSE06 single point, 6 runs (79 to 81 atoms): 28 to 54 s each on 16 vCPUs (AMD EPYC, Intel Xeon)."]}